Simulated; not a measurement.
{"series": "Diffusion of Al along the Σ9 (114)[1-10] symmetric tilt boundary of metals", "what_changes": "the host", "about": "These values are gathered from the members' own records, and the series may have further members that aren't given here. A pair of members is compared in the methods that have both. The methods disagree on it if two put it in opposite orders, each by more than any stated margin, and it's otherwise too close to tell if one is within that margin. Signs are counted likewise. A percentage is null where the mean size is within the margin. Agreement between methods doesn't show that they're right.", "quantities": [{"quantity": "activation energy in the easiest direction, in eV", "methods_and_checks": ["r²SCAN forms and saddles in the DFT code, from a learned potential's search, with the other methods as single points on those structures, scaled to their own lattices. They're at 0 K, with one defect in a small periodic cell. Each activation energy counts from the lowest state in its own cell, so a boundary that binds the mover can have a higher one than the crystal and still carry more. H, B, C, N and O were made to travel only as interstitials. This sort missed its lab check, of activation energies in metals. Differences between guests in one metal were off by 0.41 eV, or 148% of their measured size. Differences between metals' self-diffusion were off by 0.50 eV, or 54% of their measured size. Most guests' measurements are of the triple product, which includes segregation, and were compared with the route's top over the guest in the perfect crystal. The median of three of our higher-energy boundaries stood for a polycrystal. Each was taken in its easiest direction, though a real polycrystal needs the harder ones too."], "members": [{"member": "Cu (fcc)", "r²SCAN": 1.53, "PBEsol": 1.61, "RPBE": 1.26}, {"member": "Mo (bcc)", "r²SCAN": 2.27, "PBEsol": 2.19, "RPBE": 2.07}, {"member": "Rh (fcc)", "r²SCAN": 2.42, "PBEsol": 2.69, "RPBE": 2.24}, {"member": "W (bcc)", "r²SCAN": 2.56, "PBEsol": 2.48, "RPBE": 2.37}, {"member": "Ir (fcc)", "r²SCAN": 2.45, "PBEsol": 2.61, "RPBE": 2.26}], "agreement": {"margin": 0.05, "all methods": {"on_each_member's_sign": {"agree": 5, "disagree": 0}, "on_each_pair's_order": {"agree": 7, "disagree": 2, "too_close_to_tell": 1}}, "PBEsol against r²SCAN": {"on_each_member's_sign": {"agree": 5, "disagree": 0}, "on_each_pair's_order": {"agree": 7, "disagree": 2, "too_close_to_tell": 1}, "mean_difference": 0.07, "mean_absolute_difference_as_percent_of_the_mean_size": 6.0, "mean_absolute_difference_in_changes_between_members_as_percent_of_their_mean_size": 42.0}, "RPBE against r²SCAN": {"on_each_member's_sign": {"agree": 5, "disagree": 0}, "on_each_pair's_order": {"agree": 9, "disagree": 0, "too_close_to_tell": 1}, "mean_difference": -0.206, "mean_absolute_difference_as_percent_of_the_mean_size": 9.2, "mean_absolute_difference_in_changes_between_members_as_percent_of_their_mean_size": 8.5}}}, {"quantity": "segregation energy of the lowest state, in eV (negative where it's bound)", "methods_and_checks": ["r²SCAN forms and saddles in the DFT code, from a learned potential's search, with the other methods as single points on those structures, scaled to their own lattices. They're at 0 K, with one defect in a small periodic cell. Each activation energy counts from the lowest state in its own cell, so a boundary that binds the mover can have a higher one than the crystal and still carry more. H, B, C, N and O were made to travel only as interstitials. This sort missed its lab check, of activation energies in metals. Differences between guests in one metal were off by 0.41 eV, or 148% of their measured size. Differences between metals' self-diffusion were off by 0.50 eV, or 54% of their measured size. Most guests' measurements are of the triple product, which includes segregation, and were compared with the route's top over the guest in the perfect crystal. The median of three of our higher-energy boundaries stood for a polycrystal. Each was taken in its easiest direction, though a real polycrystal needs the harder ones too."], "members": [{"member": "Cu (fcc)", "r²SCAN": -0.09, "PBEsol": -0.11, "RPBE": -0.03}, {"member": "Mo (bcc)", "r²SCAN": -0.45, "PBEsol": -0.38, "RPBE": -0.36}, {"member": "Rh (fcc)", "r²SCAN": -0.18, "PBEsol": -0.19, "RPBE": -0.16}, {"member": "W (bcc)", "r²SCAN": -0.74, "PBEsol": -0.63, "RPBE": -0.61}, {"member": "Ir (fcc)", "r²SCAN": -0.35, "PBEsol": -0.43, "RPBE": -0.36}], "agreement": {"margin": 0.05, "all methods": {"on_each_member's_sign": {"agree": 4, "disagree": 0, "too_close_to_tell": 1}, "on_each_pair's_order": {"agree": 9, "disagree": 0, "too_close_to_tell": 1}}, "PBEsol against r²SCAN": {"on_each_member's_sign": {"agree": 5, "disagree": 0}, "on_each_pair's_order": {"agree": 9, "disagree": 0, "too_close_to_tell": 1}, "mean_difference": 0.014, "mean_absolute_difference_as_percent_of_the_mean_size": 16.0, "mean_absolute_difference_in_changes_between_members_as_percent_of_their_mean_size": 29.9}, "RPBE against r²SCAN": {"on_each_member's_sign": {"agree": 4, "disagree": 0, "too_close_to_tell": 1}, "on_each_pair's_order": {"agree": 9, "disagree": 0, "too_close_to_tell": 1}, "mean_difference": 0.058, "mean_absolute_difference_as_percent_of_the_mean_size": 17.1, "mean_absolute_difference_in_changes_between_members_as_percent_of_their_mean_size": 22.3}}}, {"quantity": "activation energy in the easiest direction less the perfect crystal's, in eV", "methods_and_checks": ["r²SCAN forms and saddles in the DFT code, from a learned potential's search, with the other methods as single points on those structures, scaled to their own lattices. They're at 0 K, with one defect in a small periodic cell. Each activation energy counts from the lowest state in its own cell, so a boundary that binds the mover can have a higher one than the crystal and still carry more. H, B, C, N and O were made to travel only as interstitials. This sort missed its lab check, of activation energies in metals. Differences between guests in one metal were off by 0.41 eV, or 148% of their measured size. Differences between metals' self-diffusion were off by 0.50 eV, or 54% of their measured size. Most guests' measurements are of the triple product, which includes segregation, and were compared with the route's top over the guest in the perfect crystal. The median of three of our higher-energy boundaries stood for a polycrystal. Each was taken in its easiest direction, though a real polycrystal needs the harder ones too."], "members": [{"member": "Cu (fcc)", "r²SCAN": -0.35, "PBEsol": -0.37, "RPBE": -0.37}, {"member": "Mo (bcc)", "r²SCAN": -2.18, "PBEsol": -2.08, "RPBE": -1.92}, {"member": "Rh (fcc)", "r²SCAN": -1.05, "PBEsol": -1.13, "RPBE": -0.96}, {"member": "W (bcc)", "r²SCAN": -2.94, "PBEsol": -2.73, "RPBE": -2.55}, {"member": "Ir (fcc)", "r²SCAN": -1.66, "PBEsol": -1.84, "RPBE": -1.59}], "agreement": {"margin": 0.05, "all methods": {"on_each_member's_sign": {"agree": 5, "disagree": 0}, "on_each_pair's_order": {"agree": 10, "disagree": 0}}, "PBEsol against r²SCAN": {"on_each_member's_sign": {"agree": 5, "disagree": 0}, "on_each_pair's_order": {"agree": 10, "disagree": 0}, "mean_difference": 0.006, "mean_absolute_difference_as_percent_of_the_mean_size": 7.2, "mean_absolute_difference_in_changes_between_members_as_percent_of_their_mean_size": 15.2}, "RPBE against r²SCAN": {"on_each_member's_sign": {"agree": 5, "disagree": 0}, "on_each_pair's_order": {"agree": 10, "disagree": 0}, "mean_difference": 0.158, "mean_absolute_difference_as_percent_of_the_mean_size": 10.1, "mean_absolute_difference_in_changes_between_members_as_percent_of_their_mean_size": 16.0}}}, {"quantity": "activation energy of that mover's dilute flux in the easiest direction less the perfect crystal's, in eV (with the segregation energy counted)", "methods_and_checks": ["r²SCAN forms and saddles in the DFT code, from a learned potential's search, with the other methods as single points on those structures, scaled to their own lattices. They're at 0 K, with one defect in a small periodic cell. Each activation energy counts from the lowest state in its own cell, so a boundary that binds the mover can have a higher one than the crystal and still carry more. H, B, C, N and O were made to travel only as interstitials. This sort missed its lab check, of activation energies in metals. Differences between guests in one metal were off by 0.41 eV, or 148% of their measured size. Differences between metals' self-diffusion were off by 0.50 eV, or 54% of their measured size. Most guests' measurements are of the triple product, which includes segregation, and were compared with the route's top over the guest in the perfect crystal. The median of three of our higher-energy boundaries stood for a polycrystal. Each was taken in its easiest direction, though a real polycrystal needs the harder ones too."], "members": [{"member": "Cu (fcc)", "r²SCAN": -0.44, "PBEsol": -0.48, "RPBE": -0.4}, {"member": "Mo (bcc)", "r²SCAN": -2.64, "PBEsol": -2.46, "RPBE": -2.28}, {"member": "Rh (fcc)", "r²SCAN": -1.22, "PBEsol": -1.32, "RPBE": -1.12}, {"member": "W (bcc)", "r²SCAN": -3.68, "PBEsol": -3.36, "RPBE": -3.16}, {"member": "Ir (fcc)", "r²SCAN": -2.01, "PBEsol": -2.27, "RPBE": -1.95}], "agreement": {"margin": 0.05, "all methods": {"on_each_member's_sign": {"agree": 5, "disagree": 0}, "on_each_pair's_order": {"agree": 10, "disagree": 0}}, "PBEsol against r²SCAN": {"on_each_member's_sign": {"agree": 5, "disagree": 0}, "on_each_pair's_order": {"agree": 10, "disagree": 0}, "mean_difference": 0.02, "mean_absolute_difference_as_percent_of_the_mean_size": 9.0, "mean_absolute_difference_in_changes_between_members_as_percent_of_their_mean_size": 18.2}, "RPBE against r²SCAN": {"on_each_member's_sign": {"agree": 5, "disagree": 0}, "on_each_pair's_order": {"agree": 10, "disagree": 0}, "mean_difference": 0.216, "mean_absolute_difference_as_percent_of_the_mean_size": 10.8, "mean_absolute_difference_in_changes_between_members_as_percent_of_their_mean_size": 15.9}}}]}